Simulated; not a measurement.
{"capacitor": "A film of polar (Pca2₁) Hf₀.₅Zr₀.₅O₂ (001), 8 cation planes thick, at the polar bulk's lattice, between Ti-ended TiN(111) electrodes, polarised upwards, with one O vacancy between cation planes 5 and 6, on a site that is threefold in the bulk", "model": "It's a periodic stack at 0 K, which starts as one domain with abrupt, coherent interfaces, though the search may move their outermost anions. One slab of the electrode joins the film's top to the next image's bottom, which shorts the capacitor. The cell's area is 79.2 Å², each plane has 6 of the film's cations, and the electrodes are strained onto it. The alloy is one ordered arrangement, with the same composition in every layer, so its gap can differ from a random alloy's. Unless a change is named, the film starts stoichiometric, with each face ending in half of a plane of O, one for each outermost cation. Polarisation is counted from the cubic fluorite's, with every O kept between its two planes of cations.", "method": "Plane-wave PAW DFT in VASP 6.6.1 at 520 eV, with 2 irreducible k-points, Gaussian smearing of 0.15 eV and no spin. For each face the learned potential PET-MAD proposed structures, from a basin-hopping search of the registry and the outermost atoms' places, at one orientation of the electrode. Where it found several low ones, they were ranked by three DFT steps each, in a film of 6 cation planes whose middle was held as in the bulk. The whole stack's atoms and its third cell vector were then relaxed in r²SCAN+rVV10, with PET-MAD proposing the steps. Every other method is a single point on that structure. In that relaxed stack PET-MAD tried 6 anions to take. After three DFT steps its best starts had 0.65 eV (where the defect left its sort of site), 0.22 eV, 0.21 eV (from the unrelaxed site), 0.24 eV, 2.34 eV and 0.00 eV (from the unrelaxed site) over the one that was relaxed in r²SCAN+rVV10, as a neutral cell. The defect repeats every 79 Å² (1.3×10¹⁴ cm⁻²), with its nearest image 5.2 Å away. A defect can trade electrons with the electrodes, and a charged one is then a sheet of charge, which can cost more than a dilute one would. The O goes to O₂ at 0 K, with no zero-point energy or correction of the molecule's binding. Where atoms took each other's sites, the defect is given where it ended. The emptied site is carried with the cation planes beside it. The bands' shifts are those of the electrostatic potential at the cations. A barrier is the distance from the Fermi level to the film's band edge, extrapolated to its outermost cations along the straight line of the electrostatic potential at its middle's atoms, whose slope is the field. In a polar (001) fluorite that line is fitted with a tail from each face, which falls to 31% a plane, so its field is the one that the middle would have without the faces' distortions. r²SCAN+rVV10's edges are those of a crystal that repeats the film's middle, on a Γ-centred mesh and without spin–orbit coupling. A layer's offset is null where it lacks a fifth or more of the bulk's anions.", "known_errors": "These energies have no measured values to be checked against. Faces of nearly the same energy can have very different barriers, and the search can miss a lower one. Between HfO₂, Hf₀.₅Zr₀.₅O₂ and ZrO₂ on one electrode, beyond the usual shift between those films, 30% of the barriers differed by over 0.25 eV (14% of their mean), and the worst by 2.5 eV, which can reverse the change on switching. So such a difference may come from the face that was found, and not from the film or electrode.", "numerical_checks": "The relaxation took 10 DFT points, and left a largest force of 0.031 eV/Å. A single point with spin ended with moments of up to 0.27 µB, on Ti, and an energy 0.109 eV a cell lower.", "the_film's_bulk": {"lattice": "stress-free", "atoms_in_its_cell": 12, "that_cell's_r²SCAN+rVV10_edges_A": [5.245, 5.035, 5.057], "angles_deg": [90.0, 90.0, 90.0], "gaps_eV": {"r²SCAN+rVV10": 4.59, "PBEsol": 4.03, "LDA": 3.97, "RPBE": 4.14, "TASK": 5.33, "HSE06": 5.75}, "the_polar_phase's_r²SCAN+rVV10_polarisation_across_the_film_uC_per_cm2": 54.7, "its_PBEsol_optical_permittivity": 5.22}, "the_electrodes": {"crystal": "rock-salt TiN", "face": "Ti-ended TiN(111)", "r²SCAN+rVV10_bulk_a_b_c_A": [4.222, 4.222, 4.222], "principal_strains_to_fit_the_film_percent": [1.4, 1.2], "atomic_planes": 7, "atoms_in_its_first_plane": {"Ti": 10}}, "energy_to_make_it_eV": {"r²SCAN+rVV10": 6.73, "PBEsol": 6.24, "LDA": 6.73, "RPBE": 5.7, "the_methods_agree_in_sign": "yes", "PBEsol_on_a_finer_k-mesh": 6.24, "r²SCAN+rVV10_with_spin": 6.73}, "without_the_defect": {"outcome": "It stays polar, with 90% of the bulk's polarisation across its middle, though at a face it became distorted.", "r²SCAN+rVV10_barriers_at_the_bottom_and_top_eV": {"for_electrons": [0.93, 0.39], "for_holes": [3.65, 4.19]}, "r²SCAN+rVV10_upward_field_MV_per_cm": -3.1}, "r²SCAN+rVV10_surroundings": {"the_emptied_site": {"height_above_the_bottom_cation_plane_A": 10.87, "its_nearest_atoms_before_A": "Zr 2.03; Hf 2.13; Zr 2.21; O 2.52; O 2.67; O 2.76; O 2.81; O 2.83", "and_after_A": "Zr 2.03; Hf 2.17; Zr 2.22; O 2.44; O 2.67; O 2.75; O 2.76; O 2.82"}, "electrons_that_the_electrode's_own_atoms_gain_at_the_bottom_and_top_by_Bader": [0.0, 0.0], "cation_planes_from_the_bottom": {"height_A": [0.0, 2.49, 5.03, 7.56, 10.09, 12.63, 15.13, 17.44], "cations'_offset_above_their_layer's_anions_A": [null, 0.25, 0.26, 0.26, 0.26, 0.27, 0.18, null], "that_offset_in_the_bulk_A": [0.29, 0.29, 0.29, 0.29, 0.29, 0.29, 0.29, 0.29], "states_at_the_Fermi_level_per_eV_and_cation": [0.23, 0.014, 0.002, 0.00065, 0.0025, 0.016, 0.062, 0.32], "cations'_mean_Bader_charge_e": [2.19, 2.67, 2.67, 2.67, 2.52, 2.58, 2.54, 1.96], "that_offset_without_the_defect_A": [null, 0.25, 0.26, 0.26, 0.26, 0.26, 0.18, null], "the_defect's_shift_of_the_bands_against_the_Fermi_level_eV": [0.0, 0.0, 0.0, 0.0, -0.01, 0.03, 0.01, 0.0]}}, "r²SCAN+rVV10_structure": {"formula": "O95Hf24Zr24Ti40N30", "cell_A": [[5.245, 0.0, 0.0], [0.005, 15.105, 0.0], [0.874, -7.703, 29.924]], "only_these_atoms_are_printed": "those within 4.5 Å of the defect", "the_emptied_site_x_y_z_A": [3.4, 0.76, 10.87], "atoms_x_y_z_A": "Hf 0.23 2.45 7.53; Zr 2.86 14.87 7.59; O 1.99 1.47 8.27; O 4.62 0.78 8.31; O 3.90 3.43 8.78; O 1.26 3.82 8.79; O 1.28 13.88 8.83; O 3.94 13.48 8.85; Hf 5.15 4.79 10.05; Hf 5.15 14.85 10.08; Zr 2.53 2.42 10.08; Zr 2.53 12.55 10.12; O 0.74 1.43 10.77; O 4.08 3.41 11.27; O 1.44 3.81 11.31; O 1.45 13.88 11.37; O 4.09 13.59 11.40; Hf 0.18 2.44 12.54; Zr 2.83 4.79 12.58; Hf 0.23 12.51 12.61; Zr 2.83 14.83 12.75; O 1.92 1.49 13.16; O 4.49 0.90 13.58; O 3.93 3.46 13.75; O 1.17 13.88 13.87; O 3.98 13.35 13.92; Zr 2.59 2.23 14.98"}, "run_times": ["r²SCAN+rVV10 relaxation of the film's bulk crystal in VASP (12 atoms): 974 s on 32 vCPUs (AMD EPYC).", "r²SCAN+rVV10, PBEsol, LDA, RPBE, TASK band edges of the film's bulk crystal in VASP (12 atoms): 110 s on 32 vCPUs (AMD EPYC).", "HSE06 band edges of the film's bulk crystal in VASP (12 atoms): 2,856 s on 32 vCPUs (AMD EPYC).", "r²SCAN+rVV10 Berry phases and PBEsol optical permittivity of the film's bulk crystal in VASP (12 atoms): 1,084 s on 32 vCPUs (AMD EPYC).", "r²SCAN+rVV10 relaxation of an electrode's bulk crystal in VASP (8 atoms): 752 s on 16 vCPUs (AMD EPYC).", "r²SCAN+rVV10 relaxation and single points of a molecule in VASP (2 atoms): 313 s on 16 vCPUs (AMD EPYC).", "search for an interface's structure with the learned potential PET-MAD, 2 runs (142 atoms): 795 to 835 s each on 32 vCPUs (AMD EPYC).", "first relaxation of a capacitor with the learned potential PET-MAD, 8 runs (178 to 214 atoms): 18 to 47 s each on 8 vCPUs (AMD EPYC, Intel Xeon).", "r²SCAN+rVV10 relaxation of a capacitor in VASP, with steps from PET-MAD, 16 runs (178 to 214 atoms): 3,230 to 9,263 s each on 32 vCPUs (AMD EPYC, Intel Xeon).", "search for a defect's site with the learned potential PET-MAD, 2 runs (214 atoms): 148 to 177 s each on 32 vCPUs (AMD EPYC, Intel Xeon).", "r²SCAN+rVV10 single point of a capacitor in VASP, with Bader charges by critic2, 2 runs (213 to 214 atoms): 1,682 to 2,504 s each on 32 vCPUs (AMD EPYC, Intel Xeon).", "PBEsol, LDA, RPBE single points of a capacitor in VASP, 2 runs (213 to 214 atoms): 2,857 to 3,203 s each on 32 vCPUs (AMD EPYC, Intel Xeon).", "PBEsol single point of a capacitor in VASP, 2 runs (213 to 214 atoms): 2,106 to 3,536 s each on 32 vCPUs (AMD EPYC, Intel Xeon).", "r²SCAN+rVV10 single point of a capacitor with spin in VASP, 2 runs (213 to 214 atoms): 5,504 to 5,934 s each on 32 vCPUs (AMD EPYC).", "TASK single point of a capacitor in VASP (214 atoms): 1,863 s on 32 vCPUs (AMD EPYC).", "r²SCAN+rVV10 band edges and Berry phase of a crystal that repeats the film's middle in VASP (12 atoms): 80 s on 32 vCPUs (AMD EPYC)."]}